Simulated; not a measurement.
{"series": "Thermal ALD on Mo₃Si(110) with SiHCl3 and then H2", "what_changes": "the metal's precursor", "about": "These values are gathered from the members' own records, and the series may have further members that aren't given here. A pair of members is compared in the methods that have both. The methods disagree on it if two put it in opposite orders, each by more than any stated margin, and it's otherwise too close to tell if one is within that margin. Signs are counted likewise. A percentage is null where the mean size is within the margin. Agreement between methods doesn't show that they're right.", "quantities": [{"quantity": "the lowest temperature at which the film grows, limited or not, in K", "methods_and_checks": ["Our own mean-field simulations of thermal ALD on one face of the film, every 25 °C from 50 to 650 °C, with rate constants from plane-wave DFT: rev-vdW-DF2's structures and vibrations, and each functional's single points. Doses are 10 Pa of the precursor for 2 s and 100 Pa of each co-reactant for 10 s. optB88-vdW is close kin to rev-vdW-DF2, and RPBE has no dispersion, which can give a molecule a false barrier to landing. The model has only the film's own surface and buries free carbon only where a quantity says so, so it can miss the decomposition that ends a real window. It assumes that by-products never return, so that an uphill cycle can run, that a dose of Si or B limits itself, and that just one layer of a compound film can react in a cycle, and mixes freely. It also assumes that H and a co-reactant's own species don't crowd the precursor's, though in DFT's layers they do. Many windows rest on that, so a note gives rev-vdW-DF2's value with shared crowding where it differs. Each cycle has its own list of steps, whose choice can change a carbon-bearing precursor's growth hundreds of times, and decide whether there is any. A full layer can jam, since a step's products need their whole size in it, which can give a false lack of growth. Growth counts as the film's where it's near its composition, the precursor doesn't go on depositing with its residues, and no one foreign solid stays favoured, with over one atom a nm² of its foreign elements on the face, through all the doses (in unlimited growth, the precursor's) of the last cycle, or of most of the last ones where they swing. One usually is after some dose, so a real film may be impure. Growth doesn't count as self-limited where a longer dose of the precursor, or of a co-reactant with Al or Zn, was found to raise the deposit steeply, to several layers. All four functionals put every checked deposition from a halide, a carbonyl or RuO4 too far uphill, by about half of its enthalpy's mean size, so a lack of growth, or etching, may be false even where they agree. This model missed our pass mark against published processes (70% of each outcome right, and temperatures within 50 K, better than guessing their median and 75% in order). So did an earlier version, whose cases guided its changes. It ran at its own doses, on flat faces, and is fitted to no case, but wasn't built blind to any. Growth counted, self-limited or not, at any temperature that the paper tried, unless one foreign solid stayed favoured. The figures are rev-vdW-DF2's. Its new cases are too few for a pass. Of 6 processes that grew the metal, it grew it in 3, but all of those are just old cases with one more dose. In 6 that grew an oxide or a nitride, it grew no metal, but nothing else either. For 7 precursors, its temperatures of decomposition were a mean 219 K from the published ones (42% of the absolute temperature; +162 K with its sign), or 120 K (23%; +40 K) if their carbon can become graphite, against 85 K for guessing their median. Many of the published ones are only upper bounds, and one is disputed. On the old cases, which are no test of the changes, it grew the metal in 19 of the 24 that did (RPBE in 4, and rev-vdW-DF2 in 2 if every adsorbate crowds every other), and wrongly in 3 of the 11 that didn't. It was off by 78 K (16%; +58 K) in 18 lowest reported temperatures of growth, against 47 K for guessing, and by 267 K (50%; +255 K) in 8 of decomposition, or 126 K (24%; +37 K) with graphite, against 86 K. Temperatures outside 50 to 650 °C count as those ends, and without graphite 9 of the 15 precursors didn't decompose below 650 °C. Most of the processes that grew the metal burn the ligands of Ru, Rh or Ir, and none confirms the model's growth from a chloride, or of a silicide or an aluminide. The model also missed our pass mark on published processes for Co, Cu, Ni, Pt, W and four nitrides, with no silicide or aluminide among them. They were listed beforehand, but the model was then changed after runs on closely related cycles, and a few weren't calculated. In rev-vdW-DF2 it grew the metal in 13 of 15 that did (7 if every adsorbate crowds every other, and 4 in RPBE), though two of those were only a Cu precursor's own decomposition. The count stayed at 13 until more of nitrogen's steps were added, which made it 14, but that came after these results had been seen, so the gain is no test. It grew the metal in just 2 of 12 more that had been set aside as poorer tests. It grew a conducting nitride in 2 of 10 that did, and only from 450 °C. Of 28 that gave an oxide, another nitride or nothing, it wrongly grew the conductor in 11 (4 with that crowding), and nothing in 14. With O₂ or O₃ as the only co-reactant, all 12 processes of Co, Cu, Ni and W really gave oxides, but it gave the metal in 7. It was off by a mean 122 K (23% of the absolute temperature; +89 K with its sign) in 11 lowest reported temperatures of growth, most of all on the nitrides, against 79 K for guessing their median. In 11 temperatures of decomposition, many only bounds and none on Cu or Ni, it was off by 264 K (51%; +264 K), or 135 K (26%; +84 K) with graphite, against 66 K. Those figures count as 650 °C the 2 that didn't grow below that, and the 7 that didn't decompose (1 with graphite)."], "members": [{"member": "Mo((CH3)3CN)2(N(CH3)2)2", "note": "None up to 923 K in rev-vdW-DF2, r²SCAN+rVV10, optB88-vdW and RPBE. Any metal from the precursor by itself grows at this compound face's rates, though it would soon cover the face, so such growth may be false. The precursor's carbon has no sink in the model's main runs, so any that stays shuts the face, and limits the growth by assumption. A lack of deposition by the precursor alone, or a window's upper end, is therefore no sign that it's stable. In the other limit, if its carbon can also become graphite with no barrier, which may be too easy, the precursor alone first goes on depositing at 250 °C in rev-vdW-DF2. Only bare C atoms and chains become graphite, so any other fragments can jam the face, and delay that by over 100 K. In rev-vdW-DF2 at 375 °C a dose converts or removes nearly all of the main solid in the one layer within reach, so with a deeper reach it might go on. Near or below the simulated amounts of N*, DFT's layers rebuild the face or react, so their saturation is unsure, and a real face may go on reacting."}, {"member": "Mo(C6H6)2", "note": "None up to 923 K in rev-vdW-DF2, r²SCAN+rVV10 and RPBE. With shared crowding, 798 K. The precursor's carbon has no sink in the model's main runs, so any that stays shuts the face, and limits the growth by assumption. A lack of deposition by the precursor alone, or a window's upper end, is therefore no sign that it's stable. In the other limit, if its carbon can also become graphite with no barrier, which may be too easy, the precursor alone first goes on depositing at 300 °C in rev-vdW-DF2. Only bare C atoms and chains become graphite, so any other fragments can jam the face, and delay that by over 100 K. ", "optB88-vdW": 873.0}, {"member": "Mo(CO)6", "note": "None up to 923 K in rev-vdW-DF2, r²SCAN+rVV10 and RPBE. Any metal from the precursor by itself grows at this compound face's rates, though it would soon cover the face, so such growth may be false. The precursor's carbon has no sink in the model's main runs, so any that stays shuts the face, and limits the growth by assumption. A lack of deposition by the precursor alone, or a window's upper end, is therefore no sign that it's stable. In the other limit, if its carbon can also become graphite with no barrier, which may be too easy, the precursor alone still stops up to 650 °C in rev-vdW-DF2. Other residues, or fragments that don't reach bare C, can still shut the face, so that is no sign of stability either. ", "optB88-vdW": 873.0}, {"member": "Mo(N(CH3)2)4", "note": "None up to 923 K in rev-vdW-DF2, r²SCAN+rVV10 and RPBE. The cycles already deposit from 523 K in rev-vdW-DF2 (solid Si3N4) and 548 K in r²SCAN+rVV10 (solid C), and only the favouring of that solid keeps this from counting. How much of it would form wasn't calculated. Any metal from the precursor by itself grows at this compound face's rates, though it would soon cover the face, so such growth may be false. The precursor's carbon has no sink in the model's main runs, so any that stays shuts the face, and limits the growth by assumption. A lack of deposition by the precursor alone, or a window's upper end, is therefore no sign that it's stable. In the other limit, if its carbon can also become graphite with no barrier, which may be too easy, the precursor alone first goes on depositing at 100 °C in rev-vdW-DF2. Only bare C atoms and chains become graphite, so any other fragments can jam the face, and delay that by over 100 K. Growth counts as self-limited at 225 and 375 to 650 °C in rev-vdW-DF2; 300 to 325 and 450 to 650 °C in r²SCAN+rVV10; 275 to 475 °C in optB88-vdW, though it's unlimited at a lower temperature. Only thresholds tell the two apart, so it may still rise in step with the dose. Near or below the simulated amounts of N*, DFT's layers rebuild the face or react, so their saturation is unsure, and a real face may go on reacting.", "optB88-vdW": 548.0}, {"member": "Mo(PF3)6", "note": "None up to 923 K in rev-vdW-DF2, r²SCAN+rVV10, optB88-vdW and RPBE. "}, {"member": "MoBr4", "note": "None up to 923 K in r²SCAN+rVV10. With shared crowding, 473 K. At 175 °C rev-vdW-DF2 favours solid MoBr2 after MoBr4, by 0.18 eV an atom. The model keeps such atoms on top, for another dose to remove, so a real film may be less pure, or that solid. Any metal from the precursor by itself grows at this compound face's rates, though it would soon cover the face, so such growth may be false. MoBr3 leaves as fast as its vapour pressure in the model allows at 400 °C in r²SCAN+rVV10. That rate is an upper bound, and the pressure can be several powers of ten off, so any etching, onset or end of growth there is unsure. Up to 400 °C the film is etched as MoCl4 in only some functionals (400 °C in RPBE), so that may be their error.", "rev-vdW-DF2": 423.0, "optB88-vdW": 423.0, "RPBE": 498.0}, {"member": "MoCl4", "note": "None up to 923 K in rev-vdW-DF2 and r²SCAN+rVV10. With shared crowding, 548 K. Whether the film grows up to 400 °C in rev-vdW-DF2 is reversed if a metal atom can join or leave the film with one halogen, as at a kink.", "optB88-vdW": 398.0, "RPBE": 398.0}, {"member": "MoCl5", "note": "None up to 923 K in rev-vdW-DF2, r²SCAN+rVV10, optB88-vdW and RPBE. MoCl4 leaves as fast as its vapour pressure in the model allows at 50 °C in optB88-vdW. That rate is an upper bound, and the pressure can be several powers of ten off, so any etching, onset or end of growth there is unsure. At 275 and 375 °C in rev-vdW-DF2 the cycles don't settle, but swing, and their mean is given. Such swings need the model's uniform layer, and may not be real. In rev-vdW-DF2 at 125 to 400 °C a dose converts or removes nearly all of the main solid in the one layer within reach, so with a deeper reach it might go on."}, {"member": "MoF5", "note": "None up to 923 K in rev-vdW-DF2, r²SCAN+rVV10 and RPBE. That rate is an upper bound, and the pressure can be several powers of ten off, so any etching, onset or end of growth there is unsure. At 275 °C in r²SCAN+rVV10 the cycles don't settle, but swing, and their mean is given. Such swings need the model's uniform layer, and may not be real. In rev-vdW-DF2 at 325 to 400 °C a dose converts or removes nearly all of the main solid in the one layer within reach, so with a deeper reach it might go on. Near or below the simulated amounts of F*, DFT's layers rebuild the face or react, so their saturation is unsure, and a real face may go on reacting.", "optB88-vdW": 898.0}, {"member": "MoF6", "note": "None up to 923 K in rev-vdW-DF2, r²SCAN+rVV10, optB88-vdW and RPBE. That rate is an upper bound, and the pressure can be several powers of ten off, so any etching, onset or end of growth there is unsure. At 275 °C in r²SCAN+rVV10 the cycles don't settle, but swing, and their mean is given. Such swings need the model's uniform layer, and may not be real. In rev-vdW-DF2 at 325 to 400 °C a dose converts or removes nearly all of the main solid in the one layer within reach, so with a deeper reach it might go on. Near or below the simulated amounts of F*, DFT's layers rebuild the face or react, so their saturation is unsure, and a real face may go on reacting."}, {"member": "MoH2Cp2", "note": "None up to 923 K in rev-vdW-DF2, r²SCAN+rVV10 and RPBE. Any metal from the precursor by itself grows at this compound face's rates, though it would soon cover the face, so such growth may be false. The precursor's carbon has no sink in the model's main runs, so any that stays shuts the face, and limits the growth by assumption. A lack of deposition by the precursor alone, or a window's upper end, is therefore no sign that it's stable. In the other limit, if its carbon can also become graphite with no barrier, which may be too easy, the precursor alone first goes on depositing at 500 °C in rev-vdW-DF2. Only bare C atoms and chains become graphite, so any other fragments can jam the face, and delay that by over 100 K. ", "optB88-vdW": 873.0}, {"member": "MoI4", "note": "None up to 923 K in RPBE. With shared crowding, none. The cycles already deposit from 698 K in r²SCAN+rVV10 (solid MoI2), and only the favouring of that solid keeps this from counting. How much of it would form wasn't calculated. At 125 °C rev-vdW-DF2 favours solid MoI2 after MoI4, by 0.08 eV an atom. The model keeps such atoms on top, for another dose to remove, so a real film may be less pure, or that solid. Any metal from the precursor by itself grows at this compound face's rates, though it would soon cover the face, so such growth may be false. MoI3 leaves as fast as its vapour pressure in the model allows at 425 to 450 °C in r²SCAN+rVV10. That rate is an upper bound, and the pressure can be several powers of ten off, so any etching, onset or end of growth there is unsure. In rev-vdW-DF2 MoI4's dose is over 10,000 times its vapour pressure at 50 to 75 °C, so it would probably just condense there. The model doesn't let it, so any growth there may be false. Whether the film grows up to 400 °C in rev-vdW-DF2 is reversed if a metal atom can join or leave the film with one halogen, as at a kink.", "rev-vdW-DF2": 373.0, "r²SCAN+rVV10": 723.0, "optB88-vdW": 373.0}, {"member": "MoO2Br2", "note": "None up to 923 K in rev-vdW-DF2, r²SCAN+rVV10 and RPBE. With shared crowding, 873 K. The cycles already deposit from 573 K in optB88-vdW (solid SiO2), and only the favouring of that solid keeps this from counting. How much of it would form wasn't calculated. SiO leaves as fast as its vapour pressure in the model allows at 550 to 650 °C in rev-vdW-DF2; 550 to 650 °C in optB88-vdW; 425 to 500 °C in RPBE. That rate is an upper bound, and the pressure can be several powers of ten off, so any etching, onset or end of growth there is unsure. At 325 to 400 °C in rev-vdW-DF2; 350 to 400 °C in optB88-vdW the cycles don't settle, but swing, and their mean is given. Such swings need the model's uniform layer, and may not be real. In rev-vdW-DF2 at 325 to 400 °C a dose converts or removes nearly all of the main solid in the one layer within reach, so with a deeper reach it might go on. Near or below the simulated amounts of O*, DFT's layers rebuild the face or react, so their saturation is unsure, and a real face may go on reacting.", "optB88-vdW": 873.0}, {"member": "MoO2Cl2", "note": "None up to 923 K in rev-vdW-DF2, r²SCAN+rVV10, optB88-vdW and RPBE. With shared crowding, 873 K. The cycles already deposit from 473 K in rev-vdW-DF2 (solid SiO2), 473 K in r²SCAN+rVV10 (solid SiO2) and 448 K in optB88-vdW (solid SiO2), and only the favouring of that solid keeps this from counting. How much of it would form wasn't calculated. SiO leaves as fast as its vapour pressure in the model allows at 550 to 650 °C in rev-vdW-DF2; 550 to 650 °C in optB88-vdW; 425 to 500 °C in RPBE. That rate is an upper bound, and the pressure can be several powers of ten off, so any etching, onset or end of growth there is unsure. At 275 to 375 °C in rev-vdW-DF2; 350 °C in optB88-vdW the cycles don't settle, but swing, and their mean is given. Such swings need the model's uniform layer, and may not be real. In rev-vdW-DF2 at 300 to 400 °C a dose converts or removes nearly all of the main solid in the one layer within reach, so with a deeper reach it might go on. Near or below the simulated amounts of O*, DFT's layers rebuild the face or react, so their saturation is unsure, and a real face may go on reacting."}, {"member": "MoOCl4", "note": "None up to 923 K in rev-vdW-DF2, r²SCAN+rVV10, optB88-vdW and RPBE. SiO leaves as fast as its vapour pressure in the model allows at 550 to 650 °C in rev-vdW-DF2; 550 to 650 °C in optB88-vdW. That rate is an upper bound, and the pressure can be several powers of ten off, so any etching, onset or end of growth there is unsure. Such swings need the model's uniform layer, and may not be real. Up to 400 °C the film is etched as MoOCl3 in only some functionals (275 and 400 °C in rev-vdW-DF2; 225 to 300 °C in optB88-vdW; 75 to 400 °C in RPBE), so that may be their error. Up to 400 °C the film is etched as MoO2Cl2 in only some functionals (375 to 400 °C in optB88-vdW), so that may be their error. In rev-vdW-DF2 at 175 to 400 °C a dose converts or removes nearly all of the main solid in the one layer within reach, so with a deeper reach it might go on. Near or below the simulated amounts of O*, DFT's layers rebuild the face or react, so their saturation is unsure, and a real face may go on reacting."}], "agreement": {"margin": 25.0, "all methods but RPBE": {"on_each_member's_sign": {"agree": 2, "disagree": 0}, "on_each_pair's_order": {"agree": 1, "disagree": 0}}, "all methods": {"on_each_member's_sign": {"agree": 3, "disagree": 0}, "on_each_pair's_order": {"agree": 1, "disagree": 0, "too_close_to_tell": 1}}, "rev-vdW-DF2 against optB88-vdW": {"on_each_member's_sign": {"agree": 2, "disagree": 0}, "on_each_pair's_order": {"agree": 1, "disagree": 0}, "mean_difference": 0.0, "mean_absolute_difference_as_percent_of_the_mean_size": 0.0, "mean_absolute_difference_in_changes_between_members_as_percent_of_their_mean_size": 0.0}, "RPBE against optB88-vdW": {"on_each_member's_sign": {"agree": 2, "disagree": 0}, "on_each_pair's_order": {"agree": 0, "disagree": 0, "too_close_to_tell": 1}, "mean_difference": 37.5, "mean_absolute_difference_as_percent_of_the_mean_size": 9.1, "mean_absolute_difference_in_changes_between_members_as_percent_of_their_mean_size": null}}}, {"quantity": "the lowest temperature at which the precursor by itself goes on depositing its metal, or a carbide, nitride, oxide or phosphide of it, in K", "methods_and_checks": ["Our own mean-field simulations of thermal ALD on one face of the film, every 25 °C from 50 to 650 °C, with rate constants from plane-wave DFT: rev-vdW-DF2's structures and vibrations, and each functional's single points. Doses are 10 Pa of the precursor for 2 s and 100 Pa of each co-reactant for 10 s. optB88-vdW is close kin to rev-vdW-DF2, and RPBE has no dispersion, which can give a molecule a false barrier to landing. The model has only the film's own surface and buries free carbon only where a quantity says so, so it can miss the decomposition that ends a real window. It assumes that by-products never return, so that an uphill cycle can run, that a dose of Si or B limits itself, and that just one layer of a compound film can react in a cycle, and mixes freely. It also assumes that H and a co-reactant's own species don't crowd the precursor's, though in DFT's layers they do. Many windows rest on that, so a note gives rev-vdW-DF2's value with shared crowding where it differs. Each cycle has its own list of steps, whose choice can change a carbon-bearing precursor's growth hundreds of times, and decide whether there is any. A full layer can jam, since a step's products need their whole size in it, which can give a false lack of growth. Growth counts as the film's where it's near its composition, the precursor doesn't go on depositing with its residues, and no one foreign solid stays favoured, with over one atom a nm² of its foreign elements on the face, through all the doses (in unlimited growth, the precursor's) of the last cycle, or of most of the last ones where they swing. One usually is after some dose, so a real film may be impure. Growth doesn't count as self-limited where a longer dose of the precursor, or of a co-reactant with Al or Zn, was found to raise the deposit steeply, to several layers. All four functionals put every checked deposition from a halide, a carbonyl or RuO4 too far uphill, by about half of its enthalpy's mean size, so a lack of growth, or etching, may be false even where they agree. This model missed our pass mark against published processes (70% of each outcome right, and temperatures within 50 K, better than guessing their median and 75% in order). So did an earlier version, whose cases guided its changes. It ran at its own doses, on flat faces, and is fitted to no case, but wasn't built blind to any. Growth counted, self-limited or not, at any temperature that the paper tried, unless one foreign solid stayed favoured. The figures are rev-vdW-DF2's. Its new cases are too few for a pass. Of 6 processes that grew the metal, it grew it in 3, but all of those are just old cases with one more dose. In 6 that grew an oxide or a nitride, it grew no metal, but nothing else either. For 7 precursors, its temperatures of decomposition were a mean 219 K from the published ones (42% of the absolute temperature; +162 K with its sign), or 120 K (23%; +40 K) if their carbon can become graphite, against 85 K for guessing their median. Many of the published ones are only upper bounds, and one is disputed. On the old cases, which are no test of the changes, it grew the metal in 19 of the 24 that did (RPBE in 4, and rev-vdW-DF2 in 2 if every adsorbate crowds every other), and wrongly in 3 of the 11 that didn't. It was off by 78 K (16%; +58 K) in 18 lowest reported temperatures of growth, against 47 K for guessing, and by 267 K (50%; +255 K) in 8 of decomposition, or 126 K (24%; +37 K) with graphite, against 86 K. Temperatures outside 50 to 650 °C count as those ends, and without graphite 9 of the 15 precursors didn't decompose below 650 °C. Most of the processes that grew the metal burn the ligands of Ru, Rh or Ir, and none confirms the model's growth from a chloride, or of a silicide or an aluminide. The model also missed our pass mark on published processes for Co, Cu, Ni, Pt, W and four nitrides, with no silicide or aluminide among them. They were listed beforehand, but the model was then changed after runs on closely related cycles, and a few weren't calculated. In rev-vdW-DF2 it grew the metal in 13 of 15 that did (7 if every adsorbate crowds every other, and 4 in RPBE), though two of those were only a Cu precursor's own decomposition. The count stayed at 13 until more of nitrogen's steps were added, which made it 14, but that came after these results had been seen, so the gain is no test. It grew the metal in just 2 of 12 more that had been set aside as poorer tests. It grew a conducting nitride in 2 of 10 that did, and only from 450 °C. Of 28 that gave an oxide, another nitride or nothing, it wrongly grew the conductor in 11 (4 with that crowding), and nothing in 14. With O₂ or O₃ as the only co-reactant, all 12 processes of Co, Cu, Ni and W really gave oxides, but it gave the metal in 7. It was off by a mean 122 K (23% of the absolute temperature; +89 K with its sign) in 11 lowest reported temperatures of growth, most of all on the nitrides, against 79 K for guessing their median. In 11 temperatures of decomposition, many only bounds and none on Cu or Ni, it was off by 264 K (51%; +264 K), or 135 K (26%; +84 K) with graphite, against 66 K. Those figures count as 650 °C the 2 that didn't grow below that, and the 7 that didn't decompose (1 with graphite)."], "members": [{"member": "Mo((CH3)3CN)2(N(CH3)2)2", "note": "No temperature can be given in RPBE. With shared crowding, 523 K. Any metal from the precursor by itself grows at this compound face's rates, though it would soon cover the face, so such growth may be false. The precursor's carbon has no sink in the model's main runs, so any that stays shuts the face, and limits the growth by assumption. A lack of deposition by the precursor alone, or a window's upper end, is therefore no sign that it's stable. In the other limit, if its carbon can also become graphite with no barrier, which may be too easy, the precursor alone first goes on depositing at 250 °C in rev-vdW-DF2. Only bare C atoms and chains become graphite, so any other fragments can jam the face, and delay that by over 100 K. Near or below the simulated amounts of N*, DFT's layers rebuild the face or react, so their saturation is unsure, and a real face may go on reacting.", "rev-vdW-DF2": 548.0, "r²SCAN+rVV10": 623.0, "optB88-vdW": 573.0}, {"member": "Mo(C6H6)2", "note": "No temperature can be given in rev-vdW-DF2, r²SCAN+rVV10, optB88-vdW and RPBE. The precursor's carbon has no sink in the model's main runs, so any that stays shuts the face, and limits the growth by assumption. A lack of deposition by the precursor alone, or a window's upper end, is therefore no sign that it's stable. In the other limit, if its carbon can also become graphite with no barrier, which may be too easy, the precursor alone first goes on depositing at 300 °C in rev-vdW-DF2. Only bare C atoms and chains become graphite, so any other fragments can jam the face, and delay that by over 100 K."}, {"member": "Mo(CO)6", "note": "No temperature can be given in rev-vdW-DF2, r²SCAN+rVV10 and RPBE. Any metal from the precursor by itself grows at this compound face's rates, though it would soon cover the face, so such growth may be false. The precursor's carbon has no sink in the model's main runs, so any that stays shuts the face, and limits the growth by assumption. A lack of deposition by the precursor alone, or a window's upper end, is therefore no sign that it's stable. In the other limit, if its carbon can also become graphite with no barrier, which may be too easy, the precursor alone still stops up to 650 °C in rev-vdW-DF2. Other residues, or fragments that don't reach bare C, can still shut the face, so that is no sign of stability either.", "optB88-vdW": 873.0}, {"member": "Mo(N(CH3)2)4", "note": "No temperature can be given in RPBE. Any metal from the precursor by itself grows at this compound face's rates, though it would soon cover the face, so such growth may be false. The precursor's carbon has no sink in the model's main runs, so any that stays shuts the face, and limits the growth by assumption. A lack of deposition by the precursor alone, or a window's upper end, is therefore no sign that it's stable. In the other limit, if its carbon can also become graphite with no barrier, which may be too easy, the precursor alone first goes on depositing at 100 °C in rev-vdW-DF2. Only bare C atoms and chains become graphite, so any other fragments can jam the face, and delay that by over 100 K. Near or below the simulated amounts of N*, DFT's layers rebuild the face or react, so their saturation is unsure, and a real face may go on reacting.", "rev-vdW-DF2": 398.0, "r²SCAN+rVV10": 473.0, "optB88-vdW": 448.0}, {"member": "Mo(PF3)6", "note": "None up to 923 K in rev-vdW-DF2, r²SCAN+rVV10, optB88-vdW and RPBE."}, {"member": "MoBr4", "note": "None up to 923 K in r²SCAN+rVV10 and RPBE. Any metal from the precursor by itself grows at this compound face's rates, though it would soon cover the face, so such growth may be false. MoBr3 leaves as fast as its vapour pressure in the model allows at 400 °C in r²SCAN+rVV10. That rate is an upper bound, and the pressure can be several powers of ten off, so any etching, onset or end of growth there is unsure.", "rev-vdW-DF2": 648.0, "optB88-vdW": 698.0}, {"member": "MoCl4", "note": "None up to 923 K in rev-vdW-DF2, r²SCAN+rVV10, optB88-vdW and RPBE."}, {"member": "MoCl5", "note": "None up to 923 K in rev-vdW-DF2, r²SCAN+rVV10, optB88-vdW and RPBE."}, {"member": "MoF5", "note": "None up to 923 K in rev-vdW-DF2, r²SCAN+rVV10, optB88-vdW and RPBE. That rate is an upper bound, and the pressure can be several powers of ten off, so any etching, onset or end of growth there is unsure. Near or below the simulated amounts of F*, DFT's layers rebuild the face or react, so their saturation is unsure, and a real face may go on reacting."}, {"member": "MoF6", "note": "None up to 923 K in rev-vdW-DF2, r²SCAN+rVV10, optB88-vdW and RPBE. Near or below the simulated amounts of F*, DFT's layers rebuild the face or react, so their saturation is unsure, and a real face may go on reacting."}, {"member": "MoH2Cp2", "note": "No temperature can be given in rev-vdW-DF2, r²SCAN+rVV10 and RPBE. With shared crowding, 773 K. Any metal from the precursor by itself grows at this compound face's rates, though it would soon cover the face, so such growth may be false. The precursor's carbon has no sink in the model's main runs, so any that stays shuts the face, and limits the growth by assumption. A lack of deposition by the precursor alone, or a window's upper end, is therefore no sign that it's stable. In the other limit, if its carbon can also become graphite with no barrier, which may be too easy, the precursor alone first goes on depositing at 500 °C in rev-vdW-DF2. Only bare C atoms and chains become graphite, so any other fragments can jam the face, and delay that by over 100 K.", "optB88-vdW": 873.0}, {"member": "MoI4", "note": "Any metal from the precursor by itself grows at this compound face's rates, though it would soon cover the face, so such growth may be false. MoI3 leaves as fast as its vapour pressure in the model allows at 425 to 450 °C in r²SCAN+rVV10. That rate is an upper bound, and the pressure can be several powers of ten off, so any etching, onset or end of growth there is unsure. In rev-vdW-DF2 MoI4's dose is over 10,000 times its vapour pressure at 50 to 75 °C, so it would probably just condense there. The model doesn't let it, so any growth there may be false.", "rev-vdW-DF2": 423.0, "r²SCAN+rVV10": 498.0, "optB88-vdW": 448.0, "RPBE": 398.0}, {"member": "MoO2Br2", "note": "None up to 923 K in rev-vdW-DF2, r²SCAN+rVV10, optB88-vdW and RPBE. SiO leaves as fast as its vapour pressure in the model allows at 550 °C in rev-vdW-DF2; 425 °C in RPBE. That rate is an upper bound, and the pressure can be several powers of ten off, so any etching, onset or end of growth there is unsure. Near or below the simulated amounts of O*, DFT's layers rebuild the face or react, so their saturation is unsure, and a real face may go on reacting."}, {"member": "MoO2Cl2", "note": "None up to 923 K in rev-vdW-DF2, r²SCAN+rVV10, optB88-vdW and RPBE. SiO leaves as fast as its vapour pressure in the model allows at 550 °C in rev-vdW-DF2; 425 °C in RPBE. That rate is an upper bound, and the pressure can be several powers of ten off, so any etching, onset or end of growth there is unsure. Near or below the simulated amounts of O*, DFT's layers rebuild the face or react, so their saturation is unsure, and a real face may go on reacting."}, {"member": "MoOCl4", "note": "None up to 923 K in rev-vdW-DF2, r²SCAN+rVV10, optB88-vdW and RPBE. Near or below the simulated amounts of O*, DFT's layers rebuild the face or react, so their saturation is unsure, and a real face may go on reacting."}], "agreement": {"margin": 25.0, "all methods but RPBE": {"on_each_member's_sign": {"agree": 4, "disagree": 0}, "on_each_pair's_order": {"agree": 5, "disagree": 0, "too_close_to_tell": 1}}, "all methods": {"on_each_member's_sign": {"agree": 4, "disagree": 0}, "on_each_pair's_order": {"agree": 5, "disagree": 0, "too_close_to_tell": 1}}, "rev-vdW-DF2 against optB88-vdW": {"on_each_member's_sign": {"agree": 4, "disagree": 0}, "on_each_pair's_order": {"agree": 5, "disagree": 0, "too_close_to_tell": 1}, "mean_difference": -37.5, "mean_absolute_difference_as_percent_of_the_mean_size": 6.9, "mean_absolute_difference_in_changes_between_members_as_percent_of_their_mean_size": 11.4}, "r²SCAN+rVV10 against optB88-vdW": {"on_each_member's_sign": {"agree": 3, "disagree": 0}, "on_each_pair's_order": {"agree": 2, "disagree": 0, "too_close_to_tell": 1}, "mean_difference": 41.7, "mean_absolute_difference_as_percent_of_the_mean_size": 8.5, "mean_absolute_difference_in_changes_between_members_as_percent_of_their_mean_size": 20.0}}}, {"quantity": "the lowest temperature at which one dose of the precursor by itself leaves a C atom a nm² in broken ligands, in K", "methods_and_checks": ["Our own mean-field simulations of thermal ALD on one face of the film, every 25 °C from 50 to 650 °C, with rate constants from plane-wave DFT: rev-vdW-DF2's structures and vibrations, and each functional's single points. Doses are 10 Pa of the precursor for 2 s and 100 Pa of each co-reactant for 10 s. optB88-vdW is close kin to rev-vdW-DF2, and RPBE has no dispersion, which can give a molecule a false barrier to landing. The model has only the film's own surface and buries free carbon only where a quantity says so, so it can miss the decomposition that ends a real window. It assumes that by-products never return, so that an uphill cycle can run, that a dose of Si or B limits itself, and that just one layer of a compound film can react in a cycle, and mixes freely. It also assumes that H and a co-reactant's own species don't crowd the precursor's, though in DFT's layers they do. Many windows rest on that, so a note gives rev-vdW-DF2's value with shared crowding where it differs. Each cycle has its own list of steps, whose choice can change a carbon-bearing precursor's growth hundreds of times, and decide whether there is any. A full layer can jam, since a step's products need their whole size in it, which can give a false lack of growth. Growth counts as the film's where it's near its composition, the precursor doesn't go on depositing with its residues, and no one foreign solid stays favoured, with over one atom a nm² of its foreign elements on the face, through all the doses (in unlimited growth, the precursor's) of the last cycle, or of most of the last ones where they swing. One usually is after some dose, so a real film may be impure. Growth doesn't count as self-limited where a longer dose of the precursor, or of a co-reactant with Al or Zn, was found to raise the deposit steeply, to several layers. All four functionals put every checked deposition from a halide, a carbonyl or RuO4 too far uphill, by about half of its enthalpy's mean size, so a lack of growth, or etching, may be false even where they agree. This model missed our pass mark against published processes (70% of each outcome right, and temperatures within 50 K, better than guessing their median and 75% in order). So did an earlier version, whose cases guided its changes. It ran at its own doses, on flat faces, and is fitted to no case, but wasn't built blind to any. Growth counted, self-limited or not, at any temperature that the paper tried, unless one foreign solid stayed favoured. The figures are rev-vdW-DF2's. Its new cases are too few for a pass. Of 6 processes that grew the metal, it grew it in 3, but all of those are just old cases with one more dose. In 6 that grew an oxide or a nitride, it grew no metal, but nothing else either. For 7 precursors, its temperatures of decomposition were a mean 219 K from the published ones (42% of the absolute temperature; +162 K with its sign), or 120 K (23%; +40 K) if their carbon can become graphite, against 85 K for guessing their median. Many of the published ones are only upper bounds, and one is disputed. On the old cases, which are no test of the changes, it grew the metal in 19 of the 24 that did (RPBE in 4, and rev-vdW-DF2 in 2 if every adsorbate crowds every other), and wrongly in 3 of the 11 that didn't. It was off by 78 K (16%; +58 K) in 18 lowest reported temperatures of growth, against 47 K for guessing, and by 267 K (50%; +255 K) in 8 of decomposition, or 126 K (24%; +37 K) with graphite, against 86 K. Temperatures outside 50 to 650 °C count as those ends, and without graphite 9 of the 15 precursors didn't decompose below 650 °C. Most of the processes that grew the metal burn the ligands of Ru, Rh or Ir, and none confirms the model's growth from a chloride, or of a silicide or an aluminide. The model also missed our pass mark on published processes for Co, Cu, Ni, Pt, W and four nitrides, with no silicide or aluminide among them. They were listed beforehand, but the model was then changed after runs on closely related cycles, and a few weren't calculated. In rev-vdW-DF2 it grew the metal in 13 of 15 that did (7 if every adsorbate crowds every other, and 4 in RPBE), though two of those were only a Cu precursor's own decomposition. The count stayed at 13 until more of nitrogen's steps were added, which made it 14, but that came after these results had been seen, so the gain is no test. It grew the metal in just 2 of 12 more that had been set aside as poorer tests. It grew a conducting nitride in 2 of 10 that did, and only from 450 °C. Of 28 that gave an oxide, another nitride or nothing, it wrongly grew the conductor in 11 (4 with that crowding), and nothing in 14. With O₂ or O₃ as the only co-reactant, all 12 processes of Co, Cu, Ni and W really gave oxides, but it gave the metal in 7. It was off by a mean 122 K (23% of the absolute temperature; +89 K with its sign) in 11 lowest reported temperatures of growth, most of all on the nitrides, against 79 K for guessing their median. In 11 temperatures of decomposition, many only bounds and none on Cu or Ni, it was off by 264 K (51%; +264 K), or 135 K (26%; +84 K) with graphite, against 66 K. Those figures count as 650 °C the 2 that didn't grow below that, and the 7 that didn't decompose (1 with graphite)."], "members": [{"member": "Mo((CH3)3CN)2(N(CH3)2)2", "note": "None up to 923 K in RPBE. Perhaps lower in rev-vdW-DF2. Any metal from the precursor by itself grows at this compound face's rates, though it would soon cover the face, so such growth may be false. The precursor's carbon has no sink in the model's main runs, so any that stays shuts the face, and limits the growth by assumption. A lack of deposition by the precursor alone, or a window's upper end, is therefore no sign that it's stable. In the other limit, if its carbon can also become graphite with no barrier, which may be too easy, the precursor alone first goes on depositing at 250 °C in rev-vdW-DF2. Only bare C atoms and chains become graphite, so any other fragments can jam the face, and delay that by over 100 K. Near or below the simulated amounts of N*, DFT's layers rebuild the face or react, so their saturation is unsure, and a real face may go on reacting.", "rev-vdW-DF2": 323.0, "r²SCAN+rVV10": 348.0, "optB88-vdW": 348.0}, {"member": "Mo(C6H6)2", "note": "None up to 923 K in RPBE. Perhaps lower in rev-vdW-DF2, r²SCAN+rVV10 and optB88-vdW. The precursor's carbon has no sink in the model's main runs, so any that stays shuts the face, and limits the growth by assumption. A lack of deposition by the precursor alone, or a window's upper end, is therefore no sign that it's stable. In the other limit, if its carbon can also become graphite with no barrier, which may be too easy, the precursor alone first goes on depositing at 300 °C in rev-vdW-DF2. Only bare C atoms and chains become graphite, so any other fragments can jam the face, and delay that by over 100 K.", "rev-vdW-DF2": 323.0, "r²SCAN+rVV10": 323.0, "optB88-vdW": 323.0}, {"member": "Mo(CO)6", "note": "None up to 923 K in rev-vdW-DF2, r²SCAN+rVV10, optB88-vdW and RPBE. Any metal from the precursor by itself grows at this compound face's rates, though it would soon cover the face, so such growth may be false. The precursor's carbon has no sink in the model's main runs, so any that stays shuts the face, and limits the growth by assumption. A lack of deposition by the precursor alone, or a window's upper end, is therefore no sign that it's stable. In the other limit, if its carbon can also become graphite with no barrier, which may be too easy, the precursor alone still stops up to 650 °C in rev-vdW-DF2. Other residues, or fragments that don't reach bare C, can still shut the face, so that is no sign of stability either."}, {"member": "Mo(N(CH3)2)4", "note": "None up to 923 K in RPBE. Perhaps lower in rev-vdW-DF2, r²SCAN+rVV10 and optB88-vdW. Any metal from the precursor by itself grows at this compound face's rates, though it would soon cover the face, so such growth may be false. The precursor's carbon has no sink in the model's main runs, so any that stays shuts the face, and limits the growth by assumption. A lack of deposition by the precursor alone, or a window's upper end, is therefore no sign that it's stable. In the other limit, if its carbon can also become graphite with no barrier, which may be too easy, the precursor alone first goes on depositing at 100 °C in rev-vdW-DF2. Only bare C atoms and chains become graphite, so any other fragments can jam the face, and delay that by over 100 K. Near or below the simulated amounts of N*, DFT's layers rebuild the face or react, so their saturation is unsure, and a real face may go on reacting.", "rev-vdW-DF2": 323.0, "r²SCAN+rVV10": 323.0, "optB88-vdW": 323.0}, {"member": "MoH2Cp2", "note": "Perhaps lower in rev-vdW-DF2, r²SCAN+rVV10 and optB88-vdW. Any metal from the precursor by itself grows at this compound face's rates, though it would soon cover the face, so such growth may be false. The precursor's carbon has no sink in the model's main runs, so any that stays shuts the face, and limits the growth by assumption. A lack of deposition by the precursor alone, or a window's upper end, is therefore no sign that it's stable. In the other limit, if its carbon can also become graphite with no barrier, which may be too easy, the precursor alone first goes on depositing at 500 °C in rev-vdW-DF2. Only bare C atoms and chains become graphite, so any other fragments can jam the face, and delay that by over 100 K.", "rev-vdW-DF2": 323.0, "r²SCAN+rVV10": 323.0, "optB88-vdW": 323.0, "RPBE": 923.0}], "agreement": {"margin": 25.0, "all methods but RPBE": {"on_each_member's_sign": {"agree": 4, "disagree": 0}, "on_each_pair's_order": {"agree": 0, "disagree": 0, "too_close_to_tell": 6}}, "all methods": {"on_each_member's_sign": {"agree": 4, "disagree": 0}, "on_each_pair's_order": {"agree": 0, "disagree": 0, "too_close_to_tell": 6}}, "r²SCAN+rVV10 against rev-vdW-DF2": {"on_each_member's_sign": {"agree": 4, "disagree": 0}, "on_each_pair's_order": {"agree": 0, "disagree": 0, "too_close_to_tell": 6}, "mean_difference": 6.25, "mean_absolute_difference_as_percent_of_the_mean_size": 1.9, "mean_absolute_difference_in_changes_between_members_as_percent_of_their_mean_size": null}, "optB88-vdW against rev-vdW-DF2": {"on_each_member's_sign": {"agree": 4, "disagree": 0}, "on_each_pair's_order": {"agree": 0, "disagree": 0, "too_close_to_tell": 6}, "mean_difference": 6.25, "mean_absolute_difference_as_percent_of_the_mean_size": 1.9, "mean_absolute_difference_in_changes_between_members_as_percent_of_their_mean_size": null}}}, {"quantity": "the lowest temperature at which the precursor by itself goes on depositing if its carbon can also become graphite with no barrier, in K", "methods_and_checks": ["Our own mean-field simulations of thermal ALD on one face of the film, every 25 °C from 50 to 650 °C, with rate constants from plane-wave DFT: rev-vdW-DF2's structures and vibrations, and each functional's single points. Doses are 10 Pa of the precursor for 2 s and 100 Pa of each co-reactant for 10 s. optB88-vdW is close kin to rev-vdW-DF2, and RPBE has no dispersion, which can give a molecule a false barrier to landing. The model has only the film's own surface and buries free carbon only where a quantity says so, so it can miss the decomposition that ends a real window. It assumes that by-products never return, so that an uphill cycle can run, that a dose of Si or B limits itself, and that just one layer of a compound film can react in a cycle, and mixes freely. It also assumes that H and a co-reactant's own species don't crowd the precursor's, though in DFT's layers they do. Many windows rest on that, so a note gives rev-vdW-DF2's value with shared crowding where it differs. Each cycle has its own list of steps, whose choice can change a carbon-bearing precursor's growth hundreds of times, and decide whether there is any. A full layer can jam, since a step's products need their whole size in it, which can give a false lack of growth. Growth counts as the film's where it's near its composition, the precursor doesn't go on depositing with its residues, and no one foreign solid stays favoured, with over one atom a nm² of its foreign elements on the face, through all the doses (in unlimited growth, the precursor's) of the last cycle, or of most of the last ones where they swing. One usually is after some dose, so a real film may be impure. Growth doesn't count as self-limited where a longer dose of the precursor, or of a co-reactant with Al or Zn, was found to raise the deposit steeply, to several layers. All four functionals put every checked deposition from a halide, a carbonyl or RuO4 too far uphill, by about half of its enthalpy's mean size, so a lack of growth, or etching, may be false even where they agree. This model missed our pass mark against published processes (70% of each outcome right, and temperatures within 50 K, better than guessing their median and 75% in order). So did an earlier version, whose cases guided its changes. It ran at its own doses, on flat faces, and is fitted to no case, but wasn't built blind to any. Growth counted, self-limited or not, at any temperature that the paper tried, unless one foreign solid stayed favoured. The figures are rev-vdW-DF2's. Its new cases are too few for a pass. Of 6 processes that grew the metal, it grew it in 3, but all of those are just old cases with one more dose. In 6 that grew an oxide or a nitride, it grew no metal, but nothing else either. For 7 precursors, its temperatures of decomposition were a mean 219 K from the published ones (42% of the absolute temperature; +162 K with its sign), or 120 K (23%; +40 K) if their carbon can become graphite, against 85 K for guessing their median. Many of the published ones are only upper bounds, and one is disputed. On the old cases, which are no test of the changes, it grew the metal in 19 of the 24 that did (RPBE in 4, and rev-vdW-DF2 in 2 if every adsorbate crowds every other), and wrongly in 3 of the 11 that didn't. It was off by 78 K (16%; +58 K) in 18 lowest reported temperatures of growth, against 47 K for guessing, and by 267 K (50%; +255 K) in 8 of decomposition, or 126 K (24%; +37 K) with graphite, against 86 K. Temperatures outside 50 to 650 °C count as those ends, and without graphite 9 of the 15 precursors didn't decompose below 650 °C. Most of the processes that grew the metal burn the ligands of Ru, Rh or Ir, and none confirms the model's growth from a chloride, or of a silicide or an aluminide. The model also missed our pass mark on published processes for Co, Cu, Ni, Pt, W and four nitrides, with no silicide or aluminide among them. They were listed beforehand, but the model was then changed after runs on closely related cycles, and a few weren't calculated. In rev-vdW-DF2 it grew the metal in 13 of 15 that did (7 if every adsorbate crowds every other, and 4 in RPBE), though two of those were only a Cu precursor's own decomposition. The count stayed at 13 until more of nitrogen's steps were added, which made it 14, but that came after these results had been seen, so the gain is no test. It grew the metal in just 2 of 12 more that had been set aside as poorer tests. It grew a conducting nitride in 2 of 10 that did, and only from 450 °C. Of 28 that gave an oxide, another nitride or nothing, it wrongly grew the conductor in 11 (4 with that crowding), and nothing in 14. With O₂ or O₃ as the only co-reactant, all 12 processes of Co, Cu, Ni and W really gave oxides, but it gave the metal in 7. It was off by a mean 122 K (23% of the absolute temperature; +89 K with its sign) in 11 lowest reported temperatures of growth, most of all on the nitrides, against 79 K for guessing their median. In 11 temperatures of decomposition, many only bounds and none on Cu or Ni, it was off by 264 K (51%; +264 K), or 135 K (26%; +84 K) with graphite, against 66 K. Those figures count as 650 °C the 2 that didn't grow below that, and the 7 that didn't decompose (1 with graphite)."], "members": [{"member": "Mo((CH3)3CN)2(N(CH3)2)2", "note": "No temperature can be given in RPBE. Any metal from the precursor by itself grows at this compound face's rates, though it would soon cover the face, so such growth may be false. The precursor's carbon has no sink in the model's main runs, so any that stays shuts the face, and limits the growth by assumption. A lack of deposition by the precursor alone, or a window's upper end, is therefore no sign that it's stable. In the other limit, if its carbon can also become graphite with no barrier, which may be too easy, the precursor alone first goes on depositing at 250 °C in rev-vdW-DF2. Only bare C atoms and chains become graphite, so any other fragments can jam the face, and delay that by over 100 K. Near or below the simulated amounts of N*, DFT's layers rebuild the face or react, so their saturation is unsure, and a real face may go on reacting.", "rev-vdW-DF2": 523.0, "r²SCAN+rVV10": 623.0, "optB88-vdW": 573.0}, {"member": "Mo(C6H6)2", "note": "No temperature can be given in RPBE. The precursor's carbon has no sink in the model's main runs, so any that stays shuts the face, and limits the growth by assumption. A lack of deposition by the precursor alone, or a window's upper end, is therefore no sign that it's stable. In the other limit, if its carbon can also become graphite with no barrier, which may be too easy, the precursor alone first goes on depositing at 300 °C in rev-vdW-DF2. Only bare C atoms and chains become graphite, so any other fragments can jam the face, and delay that by over 100 K.", "rev-vdW-DF2": 573.0, "r²SCAN+rVV10": 598.0, "optB88-vdW": 598.0}, {"member": "Mo(CO)6", "note": "No temperature can be given in rev-vdW-DF2, r²SCAN+rVV10 and RPBE. Any metal from the precursor by itself grows at this compound face's rates, though it would soon cover the face, so such growth may be false. The precursor's carbon has no sink in the model's main runs, so any that stays shuts the face, and limits the growth by assumption. A lack of deposition by the precursor alone, or a window's upper end, is therefore no sign that it's stable. In the other limit, if its carbon can also become graphite with no barrier, which may be too easy, the precursor alone still stops up to 650 °C in rev-vdW-DF2. Other residues, or fragments that don't reach bare C, can still shut the face, so that is no sign of stability either.", "optB88-vdW": 873.0}, {"member": "Mo(N(CH3)2)4", "note": "No temperature can be given in RPBE. With shared crowding, 423 K. Any metal from the precursor by itself grows at this compound face's rates, though it would soon cover the face, so such growth may be false. The precursor's carbon has no sink in the model's main runs, so any that stays shuts the face, and limits the growth by assumption. A lack of deposition by the precursor alone, or a window's upper end, is therefore no sign that it's stable. In the other limit, if its carbon can also become graphite with no barrier, which may be too easy, the precursor alone first goes on depositing at 100 °C in rev-vdW-DF2. Only bare C atoms and chains become graphite, so any other fragments can jam the face, and delay that by over 100 K. Near or below the simulated amounts of N*, DFT's layers rebuild the face or react, so their saturation is unsure, and a real face may go on reacting.", "rev-vdW-DF2": 373.0, "r²SCAN+rVV10": 448.0, "optB88-vdW": 373.0}, {"member": "MoH2Cp2", "note": "Any metal from the precursor by itself grows at this compound face's rates, though it would soon cover the face, so such growth may be false. The precursor's carbon has no sink in the model's main runs, so any that stays shuts the face, and limits the growth by assumption. A lack of deposition by the precursor alone, or a window's upper end, is therefore no sign that it's stable. In the other limit, if its carbon can also become graphite with no barrier, which may be too easy, the precursor alone first goes on depositing at 500 °C in rev-vdW-DF2. Only bare C atoms and chains become graphite, so any other fragments can jam the face, and delay that by over 100 K.", "rev-vdW-DF2": 773.0, "r²SCAN+rVV10": 848.0, "optB88-vdW": 748.0, "RPBE": 923.0}], "agreement": {"margin": 25.0, "all methods but RPBE": {"on_each_member's_sign": {"agree": 4, "disagree": 0}, "on_each_pair's_order": {"agree": 5, "disagree": 0, "too_close_to_tell": 1}}, "all methods": {"on_each_member's_sign": {"agree": 4, "disagree": 0}, "on_each_pair's_order": {"agree": 5, "disagree": 0, "too_close_to_tell": 1}}, "rev-vdW-DF2 against optB88-vdW": {"on_each_member's_sign": {"agree": 4, "disagree": 0}, "on_each_pair's_order": {"agree": 5, "disagree": 0, "too_close_to_tell": 1}, "mean_difference": -12.5, "mean_absolute_difference_as_percent_of_the_mean_size": 4.4, "mean_absolute_difference_in_changes_between_members_as_percent_of_their_mean_size": 21.7}, "r²SCAN+rVV10 against optB88-vdW": {"on_each_member's_sign": {"agree": 4, "disagree": 0}, "on_each_pair's_order": {"agree": 5, "disagree": 0, "too_close_to_tell": 1}, "mean_difference": 56.2, "mean_absolute_difference_as_percent_of_the_mean_size": 9.8, "mean_absolute_difference_in_changes_between_members_as_percent_of_their_mean_size": 28.3}}}, {"quantity": "the width of the film's window of self-limited growth up to 400 °C, in K (25 for each temperature in it)", "methods_and_checks": ["Our own mean-field simulations of thermal ALD on one face of the film, every 25 °C from 50 to 650 °C, with rate constants from plane-wave DFT: rev-vdW-DF2's structures and vibrations, and each functional's single points. Doses are 10 Pa of the precursor for 2 s and 100 Pa of each co-reactant for 10 s. optB88-vdW is close kin to rev-vdW-DF2, and RPBE has no dispersion, which can give a molecule a false barrier to landing. The model has only the film's own surface and buries free carbon only where a quantity says so, so it can miss the decomposition that ends a real window. It assumes that by-products never return, so that an uphill cycle can run, that a dose of Si or B limits itself, and that just one layer of a compound film can react in a cycle, and mixes freely. It also assumes that H and a co-reactant's own species don't crowd the precursor's, though in DFT's layers they do. Many windows rest on that, so a note gives rev-vdW-DF2's value with shared crowding where it differs. Each cycle has its own list of steps, whose choice can change a carbon-bearing precursor's growth hundreds of times, and decide whether there is any. A full layer can jam, since a step's products need their whole size in it, which can give a false lack of growth. Growth counts as the film's where it's near its composition, the precursor doesn't go on depositing with its residues, and no one foreign solid stays favoured, with over one atom a nm² of its foreign elements on the face, through all the doses (in unlimited growth, the precursor's) of the last cycle, or of most of the last ones where they swing. One usually is after some dose, so a real film may be impure. Growth doesn't count as self-limited where a longer dose of the precursor, or of a co-reactant with Al or Zn, was found to raise the deposit steeply, to several layers. All four functionals put every checked deposition from a halide, a carbonyl or RuO4 too far uphill, by about half of its enthalpy's mean size, so a lack of growth, or etching, may be false even where they agree. This model missed our pass mark against published processes (70% of each outcome right, and temperatures within 50 K, better than guessing their median and 75% in order). So did an earlier version, whose cases guided its changes. It ran at its own doses, on flat faces, and is fitted to no case, but wasn't built blind to any. Growth counted, self-limited or not, at any temperature that the paper tried, unless one foreign solid stayed favoured. The figures are rev-vdW-DF2's. Its new cases are too few for a pass. Of 6 processes that grew the metal, it grew it in 3, but all of those are just old cases with one more dose. In 6 that grew an oxide or a nitride, it grew no metal, but nothing else either. For 7 precursors, its temperatures of decomposition were a mean 219 K from the published ones (42% of the absolute temperature; +162 K with its sign), or 120 K (23%; +40 K) if their carbon can become graphite, against 85 K for guessing their median. Many of the published ones are only upper bounds, and one is disputed. On the old cases, which are no test of the changes, it grew the metal in 19 of the 24 that did (RPBE in 4, and rev-vdW-DF2 in 2 if every adsorbate crowds every other), and wrongly in 3 of the 11 that didn't. It was off by 78 K (16%; +58 K) in 18 lowest reported temperatures of growth, against 47 K for guessing, and by 267 K (50%; +255 K) in 8 of decomposition, or 126 K (24%; +37 K) with graphite, against 86 K. Temperatures outside 50 to 650 °C count as those ends, and without graphite 9 of the 15 precursors didn't decompose below 650 °C. Most of the processes that grew the metal burn the ligands of Ru, Rh or Ir, and none confirms the model's growth from a chloride, or of a silicide or an aluminide. The model also missed our pass mark on published processes for Co, Cu, Ni, Pt, W and four nitrides, with no silicide or aluminide among them. They were listed beforehand, but the model was then changed after runs on closely related cycles, and a few weren't calculated. In rev-vdW-DF2 it grew the metal in 13 of 15 that did (7 if every adsorbate crowds every other, and 4 in RPBE), though two of those were only a Cu precursor's own decomposition. The count stayed at 13 until more of nitrogen's steps were added, which made it 14, but that came after these results had been seen, so the gain is no test. It grew the metal in just 2 of 12 more that had been set aside as poorer tests. It grew a conducting nitride in 2 of 10 that did, and only from 450 °C. Of 28 that gave an oxide, another nitride or nothing, it wrongly grew the conductor in 11 (4 with that crowding), and nothing in 14. With O₂ or O₃ as the only co-reactant, all 12 processes of Co, Cu, Ni and W really gave oxides, but it gave the metal in 7. It was off by a mean 122 K (23% of the absolute temperature; +89 K with its sign) in 11 lowest reported temperatures of growth, most of all on the nitrides, against 79 K for guessing their median. In 11 temperatures of decomposition, many only bounds and none on Cu or Ni, it was off by 264 K (51%; +264 K), or 135 K (26%; +84 K) with graphite, against 66 K. Those figures count as 650 °C the 2 that didn't grow below that, and the 7 that didn't decompose (1 with graphite)."], "members": [{"member": "Mo((CH3)3CN)2(N(CH3)2)2", "note": "Any metal from the precursor by itself grows at this compound face's rates, though it would soon cover the face, so such growth may be false. The precursor's carbon has no sink in the model's main runs, so any that stays shuts the face, and limits the growth by assumption. A lack of deposition by the precursor alone, or a window's upper end, is therefore no sign that it's stable. In the other limit, if its carbon can also become graphite with no barrier, which may be too easy, the precursor alone first goes on depositing at 250 °C in rev-vdW-DF2. Only bare C atoms and chains become graphite, so any other fragments can jam the face, and delay that by over 100 K. In rev-vdW-DF2 at 375 °C a dose converts or removes nearly all of the main solid in the one layer within reach, so with a deeper reach it might go on. Near or below the simulated amounts of N*, DFT's layers rebuild the face or react, so their saturation is unsure, and a real face may go on reacting.", "rev-vdW-DF2": 0.0, "r²SCAN+rVV10": 0.0, "optB88-vdW": 0.0, "RPBE": 0.0}, {"member": "Mo(C6H6)2", "note": "The precursor's carbon has no sink in the model's main runs, so any that stays shuts the face, and limits the growth by assumption. A lack of deposition by the precursor alone, or a window's upper end, is therefore no sign that it's stable. In the other limit, if its carbon can also become graphite with no barrier, which may be too easy, the precursor alone first goes on depositing at 300 °C in rev-vdW-DF2. Only bare C atoms and chains become graphite, so any other fragments can jam the face, and delay that by over 100 K. ", "rev-vdW-DF2": 0.0, "r²SCAN+rVV10": 0.0, "optB88-vdW": 0.0, "RPBE": 0.0}, {"member": "Mo(CO)6", "note": "Any metal from the precursor by itself grows at this compound face's rates, though it would soon cover the face, so such growth may be false. The precursor's carbon has no sink in the model's main runs, so any that stays shuts the face, and limits the growth by assumption. A lack of deposition by the precursor alone, or a window's upper end, is therefore no sign that it's stable. In the other limit, if its carbon can also become graphite with no barrier, which may be too easy, the precursor alone still stops up to 650 °C in rev-vdW-DF2. Other residues, or fragments that don't reach bare C, can still shut the face, so that is no sign of stability either. ", "rev-vdW-DF2": 0.0, "r²SCAN+rVV10": 0.0, "optB88-vdW": 0.0, "RPBE": 0.0}, {"member": "Mo(N(CH3)2)4", "note": "Any metal from the precursor by itself grows at this compound face's rates, though it would soon cover the face, so such growth may be false. The precursor's carbon has no sink in the model's main runs, so any that stays shuts the face, and limits the growth by assumption. A lack of deposition by the precursor alone, or a window's upper end, is therefore no sign that it's stable. In the other limit, if its carbon can also become graphite with no barrier, which may be too easy, the precursor alone first goes on depositing at 100 °C in rev-vdW-DF2. Only bare C atoms and chains become graphite, so any other fragments can jam the face, and delay that by over 100 K. Growth counts as self-limited at 225 and 375 to 650 °C in rev-vdW-DF2; 300 to 325 and 450 to 650 °C in r²SCAN+rVV10; 275 to 475 °C in optB88-vdW, though it's unlimited at a lower temperature. Only thresholds tell the two apart, so it may still rise in step with the dose. Near or below the simulated amounts of N*, DFT's layers rebuild the face or react, so their saturation is unsure, and a real face may go on reacting.", "rev-vdW-DF2": 0.0, "r²SCAN+rVV10": 0.0, "optB88-vdW": 25.0, "RPBE": 0.0}, {"member": "Mo(PF3)6", "rev-vdW-DF2": 0.0, "r²SCAN+rVV10": 0.0, "optB88-vdW": 0.0, "RPBE": 0.0}, {"member": "MoBr4", "note": "With shared crowding, 100 K. At 175 °C rev-vdW-DF2 favours solid MoBr2 after MoBr4, by 0.18 eV an atom. The model keeps such atoms on top, for another dose to remove, so a real film may be less pure, or that solid. Any metal from the precursor by itself grows at this compound face's rates, though it would soon cover the face, so such growth may be false. MoBr3 leaves as fast as its vapour pressure in the model allows at 400 °C in r²SCAN+rVV10. That rate is an upper bound, and the pressure can be several powers of ten off, so any etching, onset or end of growth there is unsure. Up to 400 °C the film is etched as MoCl4 in only some functionals (400 °C in RPBE), so that may be their error.", "r²SCAN+rVV10": 0.0}, {"member": "MoCl4", "note": "With shared crowding, 100 K. Whether the film grows up to 400 °C in rev-vdW-DF2 is reversed if a metal atom can join or leave the film with one halogen, as at a kink.", "rev-vdW-DF2": 0.0, "r²SCAN+rVV10": 0.0}, {"member": "MoCl5", "note": "MoCl4 leaves as fast as its vapour pressure in the model allows at 50 °C in optB88-vdW. That rate is an upper bound, and the pressure can be several powers of ten off, so any etching, onset or end of growth there is unsure. At 275 and 375 °C in rev-vdW-DF2 the cycles don't settle, but swing, and their mean is given. Such swings need the model's uniform layer, and may not be real. In rev-vdW-DF2 at 125 to 400 °C a dose converts or removes nearly all of the main solid in the one layer within reach, so with a deeper reach it might go on.", "rev-vdW-DF2": 0.0, "r²SCAN+rVV10": 0.0, "optB88-vdW": 0.0, "RPBE": 0.0}, {"member": "MoF5", "note": "That rate is an upper bound, and the pressure can be several powers of ten off, so any etching, onset or end of growth there is unsure. At 275 °C in r²SCAN+rVV10 the cycles don't settle, but swing, and their mean is given. Such swings need the model's uniform layer, and may not be real. In rev-vdW-DF2 at 325 to 400 °C a dose converts or removes nearly all of the main solid in the one layer within reach, so with a deeper reach it might go on. Near or below the simulated amounts of F*, DFT's layers rebuild the face or react, so their saturation is unsure, and a real face may go on reacting.", "rev-vdW-DF2": 0.0, "r²SCAN+rVV10": 0.0, "optB88-vdW": 0.0, "RPBE": 0.0}, {"member": "MoF6", "note": "That rate is an upper bound, and the pressure can be several powers of ten off, so any etching, onset or end of growth there is unsure. At 275 °C in r²SCAN+rVV10 the cycles don't settle, but swing, and their mean is given. Such swings need the model's uniform layer, and may not be real. In rev-vdW-DF2 at 325 to 400 °C a dose converts or removes nearly all of the main solid in the one layer within reach, so with a deeper reach it might go on. Near or below the simulated amounts of F*, DFT's layers rebuild the face or react, so their saturation is unsure, and a real face may go on reacting.", "rev-vdW-DF2": 0.0, "r²SCAN+rVV10": 0.0, "optB88-vdW": 0.0, "RPBE": 0.0}, {"member": "MoH2Cp2", "note": "Any metal from the precursor by itself grows at this compound face's rates, though it would soon cover the face, so such growth may be false. The precursor's carbon has no sink in the model's main runs, so any that stays shuts the face, and limits the growth by assumption. A lack of deposition by the precursor alone, or a window's upper end, is therefore no sign that it's stable. In the other limit, if its carbon can also become graphite with no barrier, which may be too easy, the precursor alone first goes on depositing at 500 °C in rev-vdW-DF2. Only bare C atoms and chains become graphite, so any other fragments can jam the face, and delay that by over 100 K. ", "rev-vdW-DF2": 0.0, "r²SCAN+rVV10": 0.0, "optB88-vdW": 0.0, "RPBE": 0.0}, {"member": "MoI4", "note": "With shared crowding, 0 K. At 125 °C rev-vdW-DF2 favours solid MoI2 after MoI4, by 0.08 eV an atom. The model keeps such atoms on top, for another dose to remove, so a real film may be less pure, or that solid. Any metal from the precursor by itself grows at this compound face's rates, though it would soon cover the face, so such growth may be false. MoI3 leaves as fast as its vapour pressure in the model allows at 425 to 450 °C in r²SCAN+rVV10. That rate is an upper bound, and the pressure can be several powers of ten off, so any etching, onset or end of growth there is unsure. In rev-vdW-DF2 MoI4's dose is over 10,000 times its vapour pressure at 50 to 75 °C, so it would probably just condense there. The model doesn't let it, so any growth there may be false. Whether the film grows up to 400 °C in rev-vdW-DF2 is reversed if a metal atom can join or leave the film with one halogen, as at a kink.", "r²SCAN+rVV10": 0.0, "RPBE": 0.0}, {"member": "MoO2Br2", "note": "SiO leaves as fast as its vapour pressure in the model allows at 550 to 650 °C in rev-vdW-DF2; 550 to 650 °C in optB88-vdW; 425 to 500 °C in RPBE. That rate is an upper bound, and the pressure can be several powers of ten off, so any etching, onset or end of growth there is unsure. At 325 to 400 °C in rev-vdW-DF2; 350 to 400 °C in optB88-vdW the cycles don't settle, but swing, and their mean is given. Such swings need the model's uniform layer, and may not be real. In rev-vdW-DF2 at 325 to 400 °C a dose converts or removes nearly all of the main solid in the one layer within reach, so with a deeper reach it might go on. Near or below the simulated amounts of O*, DFT's layers rebuild the face or react, so their saturation is unsure, and a real face may go on reacting.", "rev-vdW-DF2": 0.0, "r²SCAN+rVV10": 0.0, "optB88-vdW": 0.0, "RPBE": 0.0}, {"member": "MoO2Cl2", "note": "SiO leaves as fast as its vapour pressure in the model allows at 550 to 650 °C in rev-vdW-DF2; 550 to 650 °C in optB88-vdW; 425 to 500 °C in RPBE. That rate is an upper bound, and the pressure can be several powers of ten off, so any etching, onset or end of growth there is unsure. At 275 to 375 °C in rev-vdW-DF2; 350 °C in optB88-vdW the cycles don't settle, but swing, and their mean is given. Such swings need the model's uniform layer, and may not be real. In rev-vdW-DF2 at 300 to 400 °C a dose converts or removes nearly all of the main solid in the one layer within reach, so with a deeper reach it might go on. Near or below the simulated amounts of O*, DFT's layers rebuild the face or react, so their saturation is unsure, and a real face may go on reacting.", "rev-vdW-DF2": 0.0, "r²SCAN+rVV10": 0.0, "optB88-vdW": 0.0, "RPBE": 0.0}, {"member": "MoOCl4", "note": "SiO leaves as fast as its vapour pressure in the model allows at 550 to 650 °C in rev-vdW-DF2; 550 to 650 °C in optB88-vdW. That rate is an upper bound, and the pressure can be several powers of ten off, so any etching, onset or end of growth there is unsure. Such swings need the model's uniform layer, and may not be real. Up to 400 °C the film is etched as MoOCl3 in only some functionals (275 and 400 °C in rev-vdW-DF2; 225 to 300 °C in optB88-vdW; 75 to 400 °C in RPBE), so that may be their error. Up to 400 °C the film is etched as MoO2Cl2 in only some functionals (375 to 400 °C in optB88-vdW), so that may be their error. In rev-vdW-DF2 at 175 to 400 °C a dose converts or removes nearly all of the main solid in the one layer within reach, so with a deeper reach it might go on. Near or below the simulated amounts of O*, DFT's layers rebuild the face or react, so their saturation is unsure, and a real face may go on reacting.", "rev-vdW-DF2": 0.0, "r²SCAN+rVV10": 0.0, "optB88-vdW": 0.0, "RPBE": 0.0}]}]}